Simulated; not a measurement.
{"reaction": "RhCl(CO)2 + HBr → RhHBrCl(CO)2", "what": "Oxidative addition in the gas: the metal inserts into the Br–H bond of HBr.", "about": "One reaction of two uncharged molecules in the gas. The first is a precursor for atomic layer or chemical vapour deposition, a fragment of one or the product of its earlier exchanges, and the other a co-reactant, etchant, by-product or radical that it may meet. Such reactions run where doses overlap, and are only analogues of those on a surface. The reaction was listed by rule, so the same pair may react faster in another way, and its molecules may never have been made. Each is taken as a monomer, though some, such as BH3 and many of Al's, dimerise. Formulas show which atoms are joined, and no multiple bonds.", "method": {"program": "PySCF 2.15.1, in Gaussian basis sets with density fitting. Elements beyond Kr have scalar-relativistic core potentials, and lighter ones no relativity.", "search": "The learned potential OrbMol-v2 searched each molecule's shapes, conformers and spins. It sought the path from random guesses with the bonds half made, and by drawing the free molecules together, and followed each saddle down on both sides. Isomers of one complex are taken to interconvert freely.", "structures": "The lowest few forms of each molecule and the lowest path's saddles were relaxed in ωB97X-D3(BJ), in def2-TZVP with def2-SVP on C and H. So were that path's intermediates, and the reactants' complex and the deepest one where the potential binds them by over 34 kJ/mol, in one whole spin. That functional also gave the harmonic vibrations (by finite differences), the dipoles, the Mayer bond orders and the Hirshfeld charges, whose free atoms are spherical, spin-restricted Hartree–Fock ones.", "energies": "Single points on those structures in def2-TZVPD, with no counterpoise correction. ωB97M-V is the main method, and each molecule has the spin that is lowest in it. Open shells are unrestricted, and so is a singlet saddle, pair's complex or molecule with a partly filled d shell, where ωB97X-D3(BJ) finds that lower. Those states were tested for stability only in that functional, from which the others start. The d⁰ molecules of Cr, Ru and Os were tested too, unless a doubt says otherwise, but are taken as open shells only where all four functionals prefer that by 8 kJ/mol or more, since exact exchange favours it. Other singlet molecules are restricted and untested. r²SCAN has no exact exchange, and usually puts barriers too low. Spin–orbit coupling is left out, but for the levels of free O, OH and halogen atoms, which are from separate first-order PBE0 runs in our DFT code.", "CCSD(T)": "On restricted Hartree–Fock orbitals with a frozen core, in def2-TZVPP, plus MP2's change on going to def2-QZVPP. It isn't extrapolated to a complete basis. Transition metals' outer s and p shells, and the d shells of Ga to Br and In to I, are correlated in these valence bases with no counterpoise correction, which overbinds their saddles and complexes (by up to 26 kJ/mol, or 39%, in a few tests in MP2).", "thermal_terms": "Ideal gases at 1 bar, of rigid rotors with unscaled harmonic vibrations, each in one conformer. The entropy of modes under about 100 cm⁻¹ is damped by Grimme's formula. All the methods share these terms.", "rates": "Transition-state theory from the free reactants over each saddle, with Eckart's tunnelling. That is in series with their meeting, as hard spheres 5 Å across, and with the products' parting, by detailed balance with such a meeting (or for a single product, with its falling apart at kT/h). They're forward rates, in the limit of high pressure, with any complex in a steady state. An error of 10 kJ/mol changes one eightfold at 300 °C. The shared entropies' error can be tenfold too, and isn't in the spread."}, "known_errors": ["Against measurements on small molecules, ωB97M-V missed three of our five marks. Its reaction enthalpies are off by 7 kJ/mol on average (8%) in 27 cases with no transition metal, which passed, and by 20 (24%) in 14 with one, which missed. Its 16 rates of abstraction are off threefold on average, which passed. Its 12 other rates are off twentyfold, and their changes between like cases by 106%, which missed. The worst are its only two of transition metals: Ti(NMe2)4 with NH3 is ten million times too slow, for no known reason, and Fe(CO)4 with H2, which changes spin, 20,000 times too fast. Its 20 activation energies are off by 7 kJ/mol (42%), which missed. In that order CCSD(T), which lacks that Ti case, is off by 6%, 16%, elevenfold, eightfold and 21%. Four more cases have no calculated rate. Nearly all the rates are of silanes and germanes, and none is of Mo, W, Ru, Rh or Ir, nor of an exchange between centres, a silylation, an addition to an oxo or a transfer of O.", "In 47 random cases with a rate, most of them small, a separate search from other random starts gave one over ten times higher in 1 (2%), by 300,000 times, and over ten times lower in 2.", "DFT refines only the potential's lowest saddle for a stage, unless that fails. "], "molecules": {"RhCl(CO)2": {"spin": "singlet", "charges_e": ["Rh +0.27"], "dipole_D": 3.4, "symmetry_number": 1}, "HBr": {"spin": "singlet", "reacting_bonds": ["Br–H 1.42 Å, order 0.99"], "charges_e": ["Br -0.10"], "dipole_D": 0.95, "symmetry_number": 1}, "RhHBrCl(CO)2": {"spin": "singlet", "reacting_bonds": ["Rh–Br 2.43 Å, order 0.93", "Rh–H 1.49 Å, order 0.95"], "charges_e": ["Rh +0.32"], "dipole_D": 0.33, "symmetry_number": 1}}, "the_parted_bond_in_the_product": "Br–H 2.87 Å, order 0.00", "reaction_enthalpy_at_298_K_kJ_mol": {"ωB97M-V": -61.8, "PW6B95-D3(BJ)": -49.6, "PBE0-D3(BJ)": -50.0, "r²SCAN-D4": -53.8, "CCSD(T)": -54.3, "range": "12.2 kJ/mol, 23% of their mean size", "signs": "agree"}, "of_which_zero_point_kJ_mol": 7.9, "reaction_entropy_at_298_K_J_mol_K": -143.2, "ωB97M-V_reaction_free_energy_at_1_bar_kJ_mol": {"100 °C": -8.0, "200 °C": 6.8, "300 °C": 21.5, "400 °C": 36.2}, "paths": [{"whole_spin": "singlet", "tries": 192, "path": "The lowest found. A lower one may exist.", "stages": [{"saddle_between": "the reactants' complex and the product, by descents in DFT", "imaginary_mode_cm-1": "616i", "enthalpy_over_the_free_reactants_at_298_K_kJ_mol": {"ωB97M-V": -31.4, "PW6B95-D3(BJ)": -33.4, "PBE0-D3(BJ)": -39.7, "r²SCAN-D4": -53.1, "CCSD(T)": -38.9, "range": "21.7 kJ/mol, 55% of their mean size", "signs": "agree"}, "of_which_zero_point_kJ_mol": 1.6, "entropy_at_298_K_J_mol_K": -145.6, "parting": ["Br–H 1.80 Å, order 0.40"], "forming": ["Rh–Br 2.46 Å, order 0.68", "Rh–H 1.61 Å, order 0.58"], "charge_on_the_first_reactants_atoms_e": 0.07, "structure_Å": "Rh 0.00 0.00 0.00; C -0.38 1.86 -0.06; O -0.61 2.97 -0.08; C 1.30 0.03 -1.40; O 2.11 0.03 -2.19; Cl 0.38 -2.26 0.00; Br -1.05 -0.11 2.22; H 0.57 0.20 1.49"}]}], "rates": {"°C": [100, 200, 300, 400], "log10_rate_constant_cm3_per_molecule_and_s": {"ωB97M-V": [-9.9, -10.5, -10.9, -11.2], "PW6B95-D3(BJ)": [-9.8, -10.3, -10.7, -11.1], "PBE0-D3(BJ)": [-9.6, -9.8, -10.2, -10.6], "r²SCAN-D4": [-9.5, -9.5, -9.6, -9.9], "CCSD(T)": [-9.6, -9.8, -10.3, -10.6], "range": [0.4, 1.0, 1.3, 1.3]}, "ωB97M-V_log10_chance_per_collision": [-0.4, -1.0, -1.5, -1.8], "ωB97M-V_limited_at_300_°C_by": "a saddle", "ωB97M-V_tunnelling_factor_at_the_highest_saddle": [1.0, 1.0, 1.0, 1.0]}, "doubts": ["A single product has to lose its energy in collisions, so at a reactor's low pressure the rate can be far lower, or the product may fall apart in another way.", "Some of these results are doubtful; see the notes after them."], "notes_on_the_results": {"doubts": ["Its highest saddle lies below the free reactants in electronic energy, where transition-state theory overstates the rate. No barrier was sought on the way into the complex before it."]}, "run_times": ["search over shapes, conformers and spins, with the learned potential OrbMol-v2, 3 runs (2 to 8 atoms): 14 to 32 s each on 4 vCPUs (AMD EPYC, Intel Xeon).", "ωB97X-D3(BJ) relaxations and vibrations, and single points in four functionals, in PySCF, 2 runs (6 to 8 atoms): 1,873 to 3,924 s each on 16 vCPUs (AMD EPYC).", "ωB97X-D3(BJ) relaxations and vibrations, and single points in four functionals, in PySCF (2 atoms): 10 s on 4 vCPUs (AMD EPYC).", "search for a reaction's path, with the learned potential OrbMol-v2, 2 runs (8 atoms): 117 to 265 s each on 16 vCPUs (AMD EPYC).", "ωB97X-D3(BJ) saddle search and vibrations, and single points in four functionals, in PySCF (8 atoms): 2,536 s on 8 vCPUs (AMD EPYC).", "ωB97X-D3(BJ) relaxation of a complex, in PySCF (8 atoms): 847 s on 8 vCPUs (AMD EPYC).", "CCSD(T) in a triple-zeta basis, and MP2 in that and a quadruple-zeta one, in PySCF, 2 runs (8 atoms): 976 to 2,339 s each on 16 vCPUs (AMD EPYC).", "CCSD(T) in a triple-zeta basis, and MP2 in that and a quadruple-zeta one, in PySCF (6 atoms): 564 s on 8 vCPUs (AMD EPYC).", "CCSD(T) in a triple-zeta basis, and MP2 in that and a quadruple-zeta one, in PySCF (2 atoms): 6 s on 4 vCPUs (AMD EPYC)."]}